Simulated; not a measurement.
{"property": "segregation of a dopant, solute or vacancy to a planar fault", "host": "BP", "host_structure": "zinc-blende", "fault": "coherent twin boundary on (1 1 1)", "guest": "interstitial Cu, at a charge of +1", "series": ["Interstitials at the coherent twin boundary on (1 1 1) in zinc-blende BP"], "definition": "A segregation energy is that of the cell with the guest at a site, less that with it at the reference, 5.6 Å from the fault's middle. A negative one means that the fault binds the guest. The twin is a rotated one, which keeps the crystal's polarity. The cell has a uniform background of opposite charge, and no free carriers. The record is for this charge alone, which needn't be the stable one. The fault is polar: in r²SCAN an electron's potential energy steps by −0.045 eV across it, as the height rises towards the cation face. So a positive guest lies 0.045 eV higher anywhere above the fault, until free carriers screen the step. Its energies are shifted to count from the crystal on the other side, with the repeated cell's own field taken out. Every method takes r²SCAN's step, so they agree more than they otherwise would. ", "method": "r²SCAN in VASP 6.6.1, with plane waves and PAW, in a fixed periodic cell of 336 sites, in which the faults lie 18 Å apart and the guest 11.1 Å from its images. The learned potential PET-MAD, which knows no charge, relaxed 35 starts, in the empty spheres and bonds near the fault and far from it. r²SCAN relaxed every atom from 22 starts, among them the potential's lowest forms, shaken and without symmetry. It took the PAW files P, B and Cu, and our own optimiser moved the atoms. Any Bader charges are critic2's, on VASP's grid, and any moments are within the PAW spheres. The plane waves had a cutoff of 400 eV, with Gaussian smearing of 0.01 eV, and energies are taken to zero width. The k-mesh was 2×2×1, shifted off Γ. Each final structure was run with and without spin, unless it had closed shells and a gap of over 0.4 eV, and the lower state kept. HSE06 and PBEsol repeated the main sites as single points on r²SCAN's structures, at 400 and 400 eV. The structures were scaled by 0.998 for PBEsol, which brings the pure host to that functional's own volume. HSE06 began from r²SCAN's spin, at the one k-point (¼, ¼, ¼) and with a coarser grid for the orbitals, and its energies add r²SCAN's change from those to its own mesh and grid. There is no spin–orbit coupling, and no vibration or temperature. Neighbours are listed out to 2.39 Å, or to 1.22 times the nearest one's distance if that is more. The clean fault's and the perfect crystal's values are from smaller cells, with their own meshes and cutoffs. VASP's warning BRMIX is harmless where it comes from starting a charged cell with neutral atoms' densities.", "known_errors": "No segregation energy has been checked against a measurement. Wider or longer cells moved ten guests' energies by 0.003 eV (3%) on average, and at most by 0.019. A search with about three times the starts, and harder shakes, changed one of 32 cases drawn at random by over 0.01 eV: an interstitial H, by 0.08. None of those guests had a lone pair. Any checks and tests that are quoted were made in another program, our DFT code, on like cells. On 33 cases in semiconductors, the two programs' segregation energies differed on average by 0.005 eV (2%) in r²SCAN and 0.004 (2%) in HSE06, and at most by 0.04 of 1.5 eV.", "segregation_energy_on_the_lowest_site_found_in_the_fault's_own_layers_eV": {"r2SCAN": 0.037, "HSE06": 0.04, "PBEsol": 0.043}, "agreement": "The methods agree on the sign. They span 0.006, or 15% of their mean size.", "lowest_site_near_the_fault": {"height_ang": -2.97, "segregation_energy_eV": {"r2SCAN": -0.001, "HSE06": -0.002, "PBEsol": -0.001}}, "sites": [{"height_ang": -0.37, "segregation_energy_eV": {"r2SCAN": 0.134}, "r2SCAN": {"neighbours_ang": "3 B at 2.039, 3 P at 2.341, 3 P at 2.374", "bader_charge_e": 0.4, "gap_on_a_mesh_that_misses_the_band_edges_eV": 1.28}}, {"height_ang": 2.33, "segregation_energy_eV": {"r2SCAN": 0.037, "HSE06": 0.04, "PBEsol": 0.043}, "r2SCAN": {"neighbours_ang": "1 B at 2.043, 2 B at 2.055, 1 B at 2.059, 2 P at 2.345, 1 P at 2.349, 2 P at 2.371, 1 P at 2.375", "bader_charge_e": 0.4, "gap_on_a_mesh_that_misses_the_band_edges_eV": 1.36}}, {"height_ang": -2.33, "segregation_energy_eV": {"r2SCAN": 0.835}, "r2SCAN": {"neighbours_ang": "1 P at 2.106, 3 P at 2.127, 3 B at 2.298, 3 B at 2.338", "bader_charge_e": 0.4, "gap_on_a_mesh_that_misses_the_band_edges_eV": 1.33}}, {"height_ang": 2.95, "segregation_energy_eV": {"r2SCAN": 0.84}, "r2SCAN": {"neighbours_ang": "4 P at 2.123, 3 B at 2.311, 3 B at 2.321", "bader_charge_e": 0.4, "gap_on_a_mesh_that_misses_the_band_edges_eV": 1.31}}, {"height_ang": -2.97, "segregation_energy_eV": {"r2SCAN": -0.001, "HSE06": -0.002, "PBEsol": -0.001}, "r2SCAN": {"neighbours_ang": "3 B at 2.048, 1 B at 2.070, 3 P at 2.349, 3 P at 2.365", "bader_charge_e": 0.4, "gap_on_a_mesh_that_misses_the_band_edges_eV": 1.34}}, {"height_ang": 4.93, "segregation_energy_eV": {"r2SCAN": 0.049}, "r2SCAN": {"neighbours_ang": "1 B at 2.049, 3 B at 2.055, 3 P at 2.351, 3 P at 2.365", "bader_charge_e": 0.4, "gap_on_a_mesh_that_misses_the_band_edges_eV": 1.34}}, {"height_ang": -4.94, "segregation_energy_eV": {"r2SCAN": 0.813}, "r2SCAN": {"neighbours_ang": "1 P at 2.114, 3 P at 2.125, 2 B at 2.303, 1 B at 2.308, 3 B at 2.329", "bader_charge_e": 0.4, "gap_on_a_mesh_that_misses_the_band_edges_eV": 1.3}}, {"height_ang": -5.57, "role": "the reference", "stands_at_eV": 0.0, "r2SCAN": {"neighbours_ang": "4 B at 2.053, 6 P at 2.358", "bader_charge_e": 0.4, "gap_on_a_mesh_that_misses_the_band_edges_eV": 1.33}}, {"height_ang": -7.55, "segregation_energy_eV": {"r2SCAN": 0.815}, "r2SCAN": {"neighbours_ang": "1 P at 2.117, 3 P at 2.124, 2 B at 2.306, 1 B at 2.311, 2 B at 2.325, 1 B at 2.329", "bader_charge_e": 0.4, "gap_on_a_mesh_that_misses_the_band_edges_eV": 1.28}}, {"height_ang": -8.18, "segregation_energy_eV": {"r2SCAN": 0.001}, "r2SCAN": {"neighbours_ang": "4 B at 2.053, 3 P at 2.355, 3 P at 2.362", "gap_on_a_mesh_that_misses_the_band_edges_eV": 1.33}}], "clean_fault_r2SCAN": {"energy_mJ_per_m2": 18.8, "expansion_along_the_normal_ang": 0.023, "volume_for_each_site_ang3": 11.65}, "perfect_crystal_r2SCAN": {"space_group": "F-43m (216)", "unstrained_cell_to_which_the_indices_refer": {"a_ang": 4.532, "b_ang": 4.532, "c_ang": 4.532, "alpha": 90.0, "beta": 90.0, "gamma": 90.0}, "bulk_modulus_at_fixed_shape_and_sites_GPa": 170, "unstrained_gap_on_its_own_denser_mesh_eV": 1.44}, "structures_r2SCAN": {"about": "The atoms are those nearest the guest, in Å from it, with z along the fault's normal.", "cell_ang": [[9.614, -5.551, 0.0], [0.0, 11.101, 0.0], [0.0, 0.0, 36.678]], "at_a_height_of_2.33_ang": ["Cu 0.000 0.000 0.000", "B -0.003 0.004 2.043", "B 1.672 -0.963 -0.705", "B -1.676 -0.962 -0.705", "B -0.003 1.935 -0.704", "P 1.664 -0.959 1.344", "P -1.669 -0.958 1.344", "P -0.003 1.927 1.343", "P -0.002 -1.918 -1.393", "P 1.661 0.964 -1.392", "P -1.666 0.964 -1.392"], "at_the_reference": ["Cu 0.000 0.000 0.000", "B 1.674 0.967 -0.688", "B -1.675 0.967 -0.689", "B 0.000 -1.934 -0.688", "B 0.000 -0.001 2.055", "P -1.666 0.961 1.360", "P 1.666 0.961 1.361", "P 0.000 -1.924 1.361", "P -0.001 1.922 -1.369", "P -1.665 -0.961 -1.369", "P 1.664 -0.961 -1.369"]}, "run_times": ["r²SCAN relaxation of the perfect crystal, in VASP (2 atoms): 55 s on 16 vCPUs (Intel Xeon).", "r²SCAN relaxation of a fault, with single points of it and of the perfect crystal, in VASP, 2 runs (28 to 52 atoms): 239 to 686 s each on 32 vCPUs (AMD EPYC, Intel Xeon).", "a search of a guest's sites and forms on the learned potential PET-MAD (336 atoms): 326 s on 16 vCPUs (Intel Xeon).", "r²SCAN runs of the wide cell without a guest, in VASP, 2 runs (336 atoms): 1,495 to 25,003 s each on 32 vCPUs (AMD EPYC).", "r²SCAN relaxation and single point of a guest at one site, in VASP, 22 runs (337 atoms): 4,578 to 25,812 s each on 32 vCPUs (AMD EPYC, Intel Xeon).", "HSE06 single points on r²SCAN's structures, in VASP, 3 runs (337 atoms): 4,546 to 5,793 s each on 32 vCPUs (AMD EPYC, Intel Xeon).", "PBEsol search for the perfect crystal's volume, in VASP (2 atoms): 14 s on 16 vCPUs (AMD EPYC).", "PBEsol single points on r²SCAN's structures, in VASP, 3 runs (337 atoms): 1,129 to 1,221 s each on 32 vCPUs (AMD EPYC)."]}